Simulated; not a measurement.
{"formula": "YMg4Pt", "space_group": "Pmma", "property": "orbital make-up of the electronic states", "method": {"name": "r²SCAN, with Löwdin's projections of the states", "program": "our DFT code", "known_error": "In our tests on 61 crystals, our DFT code and VASP agreed within 0.05 eV on a centre and 1 point on a share nine times in ten, but another choice of orbitals often changes a share by 10 to 60% of itself, and typically moves a centre by 0.1 eV, or by 0.3 for an early metal's d and 0.7 for a metal's p."}, "notes": ["Our DFT code projects the states on free atoms' orbitals, made orthogonal by Löwdin's method, and our own script averages over energy, so counts and shares are approximate.", "A shell's centre is the mean energy of the middle 80% of its filled states, over all its element's atoms, and its marks are the means around their 10% and 90% points. Its count includes its share of the bonds, so a formally empty shell has one too.", "Energies are from the Fermi level, and states are counted down to −12 eV, or −17 for Y 4d. A shell may have gaps between its marks, so its centre is a mean and needn't be a level. Weight in a distant band can pull a mark far out, and the centre too.", "Densities of states are of both spins, and are converged to about 5%, except beside narrow peaks and in dips. Those at the Fermi level are averaged over about 0.1 eV, so beside a steep edge they take in its tail.", "The d shell of Y is wide enough to take in part of the neighbours' states, so its weight in the filled states and at the Fermi level can be too high.", "These states are calculated without spin–orbit coupling, which would split Pt 5d."], "caution": "Some of these results are doubtful; see the notes after them.", "structure": {"cell": {"a": 8.67, "b": 4.209, "c": 7.353}, "sites": [["Y", "2e", 0.25, 0, 0.4065], ["Mg", "2a", 0, 0, 0], ["Mg", "2f", 0.25, 0.5, 0.0468], ["Mg", "4j", 0.0641, 0.5, 0.6956], ["Pt", "2e", 0.25, 0, 0.7926]], "relaxed_in": "r²SCAN", "starting_structure": "a guess, made by putting other elements into a known structure and scaling its cell"}, "values": {"filled_shells": {"Y 4d": {"electrons_per_atom": 2.5, "centre_eV": -1.47, "lower_mark_eV": -3.9, "upper_mark_eV": -0.2}, "Pt 5d": {"electrons_per_atom": 9.4, "centre_eV": -3.59, "lower_mark_eV": -4.2, "upper_mark_eV": -2.6}}, "states_at_the_fermi_level_per_eV_per_atom": 0.47, "mean_states_per_eV_per_atom_in_ranges_from_the_fermi_level": {"−1.5 to 0 eV": 0.47, "−0.3 to 0 eV": 0.46, "0 to 0.3 eV": 0.51, "0 to 1.5 eV": 0.5}, "shares_at_the_fermi_level_percent": {"Y 4d": 43, "Pt 5d": 6, "the rest": 51}, "states_at_the_fermi_level_per_eV_per_atom_of_its_element": {"Y 4d": 1.23, "Pt 5d": 0.16}}, "ground_state": {"method": "r²SCAN", "program": "our DFT code", "energy_above_hull_meV_per_atom": 29, "magnetic_order": "none"}, "notes_on_the_results": {"notes": ["Within 1.5 eV of the Fermi level the density of states, per eV and atom and averaged over about 0.1 eV, is highest (0.63) at +1.30 eV. Within 1.5 eV of the Fermi level it is lowest (0.34) at the lower end of that range.", "The rest of the states lies in shells that aren't named, such as most elements' outer s, or in no orbital, as between the atoms. At the Fermi level it is so large that the named shells are a poor description. Most metals' empty p shells aren't projected on, so their neighbours' counts and shares take in part of that weight."]}, "run_times": {"this_property": ["Our DFT code, r²SCAN single point with density of states (12 atoms, 180 k-points, 1,152-point k-mesh for the density of states): 24 s on 16 vCPUs (AMD EPYC)."]}}